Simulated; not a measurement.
{"reaction": "Hf(N(CH3)2)3Cp + HI → Hf(N(CH3)2)3I + CpH", "what": "Protolysis in the gas: the I of HI takes the place of Cp on Hf, and that leaves with its H.", "abbreviations": {"CpH": "cyclopentadiene, C5H6", "Cp": "cyclopentadienyl, C5H5"}, "about": "One reaction of two uncharged molecules in the gas. The first is a precursor for atomic layer or chemical vapour deposition, a fragment of one or the product of its earlier exchanges, and the other a co-reactant, etchant, by-product or radical that it may meet. Such reactions run where doses overlap, and are only analogues of those on a surface. The reaction was listed by rule, so the same pair may react faster in another way, and its molecules may never have been made. Each is taken as a monomer, though some, such as BH3 and many of Al's, dimerise. Formulas show which atoms are joined, and no multiple bonds.", "method": {"program": "PySCF 2.15.1, in Gaussian basis sets with density fitting. Elements beyond Kr have scalar-relativistic core potentials, and lighter ones no relativity.", "search": "The learned potential OrbMol-v2 searched each molecule's shapes, conformers and spins. It sought the path from random guesses with the bonds half made, and by drawing the free molecules together, and followed each saddle down on both sides. Isomers of one complex are taken to interconvert freely.", "structures": "The lowest few forms of each molecule and the lowest path's saddles were relaxed in ωB97X-D3(BJ), in def2-TZVP with def2-SVP on C and H. So were that path's intermediates, and the reactants' complex and the deepest one where the potential binds them by over 34 kJ/mol, in one whole spin. That functional also gave the harmonic vibrations (by finite differences), the dipoles, the Mayer bond orders and the Hirshfeld charges, whose free atoms are spherical, spin-restricted Hartree–Fock ones.", "energies": "Single points on those structures in def2-TZVPD, with no counterpoise correction. ωB97M-V is the main method, and each molecule has the spin that is lowest in it. Open shells are unrestricted, and so is a singlet saddle, pair's complex or molecule with a partly filled d shell, where ωB97X-D3(BJ) finds that lower. Those states were tested for stability only in that functional, from which the others start. The d⁰ molecules of Cr, Ru and Os were tested too, unless a doubt says otherwise, but are taken as open shells only where all four functionals prefer that by 8 kJ/mol or more, since exact exchange favours it. Other singlet molecules are restricted and untested. r²SCAN has no exact exchange, and usually puts barriers too low. Spin–orbit coupling is left out, but for the levels of free O, OH and halogen atoms, which are from separate first-order PBE0 runs in our DFT code.", "thermal_terms": "Ideal gases at 1 bar, of rigid rotors with unscaled harmonic vibrations, each in one conformer. The entropy of modes under about 100 cm⁻¹ is damped by Grimme's formula. All the methods share these terms.", "rates": "Transition-state theory from the free reactants over each saddle, with Eckart's tunnelling. That is in series with their meeting, as hard spheres 5 Å across, and with the products' parting, by detailed balance with such a meeting (or for a single product, with its falling apart at kT/h). They're forward rates, in the limit of high pressure, with any complex in a steady state. An error of 10 kJ/mol changes one eightfold at 300 °C. The shared entropies' error can be tenfold too, and isn't in the spread."}, "known_errors": ["Against measurements on small molecules, ωB97M-V missed three of our five marks. Its reaction enthalpies are off by 7 kJ/mol on average (8%) in 27 cases with no transition metal, which passed, and by 20 (24%) in 14 with one, which missed. Its 16 rates of abstraction are off threefold on average, which passed. Its 12 other rates are off twentyfold, and their changes between like cases by 106%, which missed. The worst are its only two of transition metals: Ti(NMe2)4 with NH3 is ten million times too slow, for no known reason, and Fe(CO)4 with H2, which changes spin, 20,000 times too fast. Its 20 activation energies are off by 7 kJ/mol (42%), which missed. In that order CCSD(T), which lacks that Ti case, is off by 6%, 16%, elevenfold, eightfold and 21%. Four more cases have no calculated rate. Nearly all the rates are of silanes and germanes, and none is of Mo, W, Ru, Rh or Ir, nor of an exchange between centres, a silylation, an addition to an oxo or a transfer of O.", "In 47 random cases with a rate, most of them small, a separate search from other random starts gave one over ten times higher in 1 (2%), by 300,000 times, and over ten times lower in 2.", "DFT refines only the potential's lowest saddle for a stage, unless that fails. "], "molecules": {"Hf(N(CH3)2)3Cp": {"spin": "singlet", "reacting_bonds": ["Hf–C 2.51 Å, order 0.35; summed over that group's 5 donor atoms, 1.60"], "charges_e": ["Hf +0.63"], "dipole_D": 0.23, "symmetry_number": 1}, "HI": {"spin": "singlet", "reacting_bonds": ["H–I 1.61 Å, order 0.99"], "dipole_D": 0.51, "symmetry_number": 1}, "Hf(N(CH3)2)3I": {"spin": "singlet", "reacting_bonds": ["Hf–I 2.74 Å, order 0.99"], "charges_e": ["Hf +0.60"], "dipole_D": 3.6, "symmetry_number": 3}, "CpH": {"spin": "singlet", "reacting_bonds": ["H–C 1.11 Å, order 0.92"], "dipole_D": 0.49, "symmetry_number": 2}}, "reaction_enthalpy_at_298_K_kJ_mol": {"ωB97M-V": -25.0, "PW6B95-D3(BJ)": -25.6, "PBE0-D3(BJ)": -36.0, "r²SCAN-D4": -34.2, "range": "11.0 kJ/mol, 36% of their mean size", "signs": "agree"}, "of_which_zero_point_kJ_mol": 10.7, "reaction_entropy_at_298_K_J_mol_K": 30.0, "ωB97M-V_reaction_free_energy_at_1_bar_kJ_mol": {"100 °C": -35.9, "200 °C": -38.4, "300 °C": -40.6, "400 °C": -42.6}, "paths": [{"whole_spin": "singlet", "tries": 300, "path": "The lowest found. A lower one may exist.", "stages": [{"saddle_between": "the reactants' complex and the products' complex, by descents in DFT", "imaginary_mode_cm-1": "44i", "enthalpy_over_the_free_reactants_at_298_K_kJ_mol": {"ωB97M-V": 114.2, "PW6B95-D3(BJ)": 106.8, "PBE0-D3(BJ)": 99.1, "r²SCAN-D4": 93.3, "range": "20.9 kJ/mol, 20% of their mean size", "signs": "agree"}, "of_which_zero_point_kJ_mol": 15.2, "entropy_at_298_K_J_mol_K": -156.0, "parting": ["Hf–C 2.61 Å, order 0.24; summed over that group's 5 donor atoms, 1.04", "H–I 2.64 Å, order 0.14"], "forming": ["Hf–I 5.39 Å, order 0.00", "H–C 1.13 Å, order 0.78"], "charge_on_the_first_reactants_atoms_e": 0.62, "structure_Å": "Hf 0.00 0.00 0.00; C 1.70 -2.14 1.54; H 1.57 -2.24 2.64; H 1.00 -2.83 1.05; H 2.73 -2.48 1.30; N 1.49 -0.78 1.11; C 2.43 0.15 1.73; H 2.33 1.17 1.30; H 3.47 -0.16 1.53; H 2.28 0.24 2.82; C 2.28 1.31 -1.69; H 2.87 0.72 -0.98; H 2.57 0.99 -2.71; H 2.56 2.37 -1.58; N 0.85 1.10 -1.48; C 0.05 1.81 -2.46; H 0.29 1.49 -3.49; H -1.03 1.61 -2.31; H 0.20 2.90 -2.40; C -1.50 -2.61 -0.15; H -1.03 -3.57 -0.44; H -2.59 -2.72 -0.28; H -1.30 -2.46 0.93; N -0.97 -1.51 -0.93; C -1.19 -1.68 -2.36; H -2.27 -1.74 -2.59; H -0.72 -2.61 -2.73; H -0.76 -0.84 -2.92; C -2.34 1.28 0.37; H -3.10 1.26 -0.42; C -1.39 2.23 0.55; H -1.21 3.11 -0.07; C -0.61 1.90 1.78; H 0.49 1.96 1.72; C -1.18 0.60 2.25; H -0.84 0.12 3.16; C -2.22 0.26 1.42; H -2.89 -0.59 1.54; I 0.67 2.19 4.88; H -0.72 2.59 2.67"}]}], "rates": {"°C": [100, 200, 300, 400], "log10_rate_constant_cm3_per_molecule_and_s": {"ωB97M-V": [-30.6, -27.1, -24.8, -23.2], "PW6B95-D3(BJ)": [-29.6, -26.3, -24.1, -22.6], "PBE0-D3(BJ)": [-28.5, -25.4, -23.4, -22.0], "r²SCAN-D4": [-27.7, -24.8, -22.9, -21.5], "range": [2.9, 2.3, 1.9, 1.7]}, "ωB97M-V_log10_chance_per_collision": [-21.0, -17.5, -15.2, -13.7], "ωB97M-V_limited_at_300_°C_by": "a saddle", "ωB97M-V_tunnelling_factor_at_the_highest_saddle": [1.0, 1.0, 1.0, 1.0]}, "doubts": ["Some of these results are doubtful; see the notes after them."], "notes_on_the_results": {"doubts": ["Only one of the two searches found the lowest saddle, and it found no other near it. So this pair's saddles are easily missed, and a far lower one may exist."]}, "run_times": ["search over shapes, conformers and spins, with the learned potential OrbMol-v2, 2 runs (29 to 38 atoms): 77 to 230 s each on 16 vCPUs (AMD EPYC, Intel Xeon).", "ωB97X-D3(BJ) relaxations and vibrations, and single points in four functionals, in PySCF, 2 runs (29 to 38 atoms): 2,295 to 7,710 s each on 16 vCPUs (AMD EPYC).", "search over shapes, conformers and spins, with the learned potential OrbMol-v2, 2 runs (2 to 11 atoms): 7 to 20 s each on 4 vCPUs (AMD EPYC, Intel Xeon).", "ωB97X-D3(BJ) relaxations and vibrations, and single points in four functionals, in PySCF, 2 runs (2 to 11 atoms): 11 to 154 s each on 4 vCPUs (AMD EPYC).", "search for a reaction's path, with the learned potential OrbMol-v2, 2 runs (40 atoms): 4,223 to 6,066 s each on 16 vCPUs (AMD EPYC).", "ωB97X-D3(BJ) saddle search and vibrations, and single points in four functionals, in PySCF (40 atoms): 20,807 s on 32 vCPUs (AMD EPYC)."]}